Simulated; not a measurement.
{"formula": "Ca2PdSi3", "space_group": "P6/mmm", "property": "orbital make-up of the electronic states", "method": {"name": "r²SCAN, with Löwdin's projections of the states", "program": "our DFT code", "known_error": "In our tests on 61 crystals, our DFT code and VASP agreed within 0.05 eV on a centre and 1 point on a share nine times in ten, but another choice of orbitals often changes a share by 10 to 60% of itself, and typically moves a centre by 0.1 eV, or by 0.3 for an early metal's d and 0.7 for a metal's p."}, "notes": ["Our DFT code projects the states on free atoms' orbitals, made orthogonal by Löwdin's method, and our own script averages over energy, so counts and shares are approximate.", "A shell's centre is the mean energy of the middle 80% of its filled states, over all its element's atoms, and its marks are the means around their 10% and 90% points. Its count includes its share of the bonds, so a formally empty shell has one too.", "Energies are from the Fermi level, and states are counted down to −12 eV, or −17 for Si 3p. A shell may have gaps between its marks, so its centre is a mean and needn't be a level. Weight in a distant band can pull a mark far out, and the centre too.", "Densities of states are of both spins, and are converged to about 5%, except beside narrow peaks and in dips. Those at the Fermi level are averaged over about 0.1 eV, so beside a steep edge they take in its tail.", "The rest of the states lies in shells that aren't named, such as most elements' outer s, or in no orbital, as between the atoms. Most metals' empty p shells aren't projected on, so their neighbours' counts and shares take in part of that weight.", "The empty d shell of Ca is projected on for the shares, and not for the counts.", "The d shell of Ca is wide enough to take in part of the neighbours' states, so its weight at the Fermi level can be too high."], "structure": {"cell": {"a": 8.225, "c": 4.218}, "sites": [["Ca", "1a", 0, 0, 0], ["Ca", "3f", 0.5, 0, 0], ["Pd", "2d", "1/3", "2/3", 0.5], ["Si", "6m", 0.1651, 0.3302, 0.5]], "relaxed_in": "r²SCAN", "starting_structure": "a guess, made by putting other elements into another crystal's structure, and relaxing or resizing it with learned potentials"}, "values": {"filled_shells": {"Pd 4d": {"electrons_per_atom": 9.5, "centre_eV": -3.41, "lower_mark_eV": -4.7, "upper_mark_eV": -1.9}, "Si 3p": {"electrons_per_atom": 3.3, "centre_eV": -2.91, "lower_mark_eV": -6.7, "upper_mark_eV": -0.7}}, "states_at_the_fermi_level_per_eV_per_atom": 0.23, "mean_states_per_eV_per_atom_in_ranges_from_the_fermi_level": {"−1.5 to 0 eV": 0.49, "−0.3 to 0 eV": 0.28, "0 to 0.3 eV": 0.21, "0 to 1.5 eV": 0.28}, "shares_at_the_fermi_level_percent": {"Si 3p": 55, "Ca 3d": 25, "Pd 4d": 8, "the rest": 12}, "states_at_the_fermi_level_per_eV_per_atom_of_its_element": {"Ca 3d": 0.17, "Pd 4d": 0.11, "Si 3p": 0.25}}, "ground_state": {"method": "r²SCAN", "program": "our DFT code", "energy_above_hull_meV_per_atom": 0, "magnetic_order": "none"}, "notes_on_the_results": {"notes": ["Within 1.5 eV of the Fermi level the density of states, per eV and atom and averaged over about 0.1 eV, is highest (0.81) at −1.05 eV. It stays above half of that from −2.63 to −0.63 eV, which reaches beyond those 1.5 eV. Within 1.5 eV of the Fermi level it is lowest (0.20) at +0.15 eV."]}, "run_times": {"this_property": ["Our DFT code, r²SCAN single point with density of states, 2 runs (12 atoms, 225 k-points, 1,296-point k-mesh for the density of states): 13 to 17 s each on 16 vCPUs (AMD EPYC).", "Of these, the runs added for the analysis of the shells (methods run: r²SCAN) used 4.5 vCPU-minutes.", "Of these, the runs added for the analysis of the Fermi level (methods run: r²SCAN) used 3.5 vCPU-minutes.", "A calculation may also rest on runs that weren't added for it."]}}